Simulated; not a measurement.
{"reaction": "Ni(tmeda)Cl2 + (CH3)3CNH2 → Ni((CH3)3CNH)(tmeda)Cl + HCl", "what": "Protolysis in the gas: the (CH3)3CNH of (CH3)3CNH2 takes the place of Cl on Ni, and that leaves with its H.", "abbreviations": {"tmeda": "tetramethylethylenediamine, C6H16N2"}, "about": "One reaction of two uncharged molecules in the gas. The first is a precursor for atomic layer or chemical vapour deposition, a fragment of one or the product of its earlier exchanges, and the other a co-reactant, etchant, by-product or radical that it may meet. Such reactions run where doses overlap, and are only analogues of those on a surface. The reaction was listed by rule, so the same pair may react faster in another way, and its molecules may never have been made. Each is taken as a monomer, though some, such as BH3 and many of Al's, dimerise. Formulas show which atoms are joined, and no multiple bonds.", "method": {"program": "PySCF 2.15.1, in Gaussian basis sets with density fitting. Elements beyond Kr have scalar-relativistic core potentials, and lighter ones no relativity.", "search": "The learned potential OrbMol-v2 searched each molecule's shapes, conformers and spins. It sought the path from random guesses with the bonds half made, and by drawing the free molecules together, and followed each saddle down on both sides. Isomers of one complex are taken to interconvert freely.", "structures": "The lowest few forms of each molecule and the lowest path's saddles were relaxed in ωB97X-D3(BJ), in def2-TZVP with def2-SVP on C and H. So were that path's intermediates, and the reactants' complex and the deepest one where the potential binds them by over 34 kJ/mol, in one whole spin. That functional also gave the harmonic vibrations (by finite differences), the dipoles, the Mayer bond orders and the Hirshfeld charges, whose free atoms are spherical, spin-restricted Hartree–Fock ones. A structure that is marked as repeated is ωB97X-V's instead, as are its vibrations.", "energies": "Single points on those structures in def2-TZVPD, with no counterpoise correction. ωB97M-V is the main method, and each molecule has the spin that is lowest in it. Open shells are unrestricted, and so is a singlet saddle, pair's complex or molecule with a partly filled d shell, where ωB97X-D3(BJ) finds that lower. Those states were tested for stability only in that functional, from which the others start. The d⁰ molecules of Cr, Ru and Os were tested too, unless a doubt says otherwise, but are taken as open shells only where all four functionals prefer that by 8 kJ/mol or more, since exact exchange favours it. Other singlet molecules are restricted and untested. r²SCAN has no exact exchange, and usually puts barriers too low. Spin–orbit coupling is left out, but for the levels of free O, OH and halogen atoms, which are from separate first-order PBE0 runs in our DFT code.", "thermal_terms": "Ideal gases at 1 bar, of rigid rotors with unscaled harmonic vibrations, each in one conformer. The entropy of modes under about 100 cm⁻¹ is damped by Grimme's formula. All the methods share these terms.", "rates": "Transition-state theory from the free reactants over each saddle, with Eckart's tunnelling. That is in series with their meeting, as hard spheres 5 Å across, and with the products' parting, by detailed balance with such a meeting (or for a single product, with its falling apart at kT/h). They're forward rates, in the limit of high pressure, with any complex in a steady state. An error of 10 kJ/mol changes one eightfold at 300 °C. The shared entropies' error can be tenfold too, and isn't in the spread."}, "known_errors": ["Against measurements on small molecules, ωB97M-V missed three of our five marks. Its reaction enthalpies are off by 7 kJ/mol on average (8%) in 27 cases with no transition metal, which passed, and by 20 (24%) in 14 with one, which missed. Its 16 rates of abstraction are off threefold on average, which passed. Its 12 other rates are off twentyfold, and their changes between like cases by 106%, which missed. The worst are its only two of transition metals: Ti(NMe2)4 with NH3 is ten million times too slow, for no known reason, and Fe(CO)4 with H2, which changes spin, 20,000 times too fast. Its 20 activation energies are off by 7 kJ/mol (42%), which missed. In that order CCSD(T), which lacks that Ti case, is off by 6%, 16%, elevenfold, eightfold and 21%. Four more cases have no calculated rate. Nearly all the rates are of silanes and germanes, and none is of Mo, W, Ru, Rh or Ir, nor of an exchange between centres, a silylation, an addition to an oxo or a transfer of O.", "In 47 random cases with a rate, most of them small, a separate search from other random starts gave one over ten times higher in 1 (2%), by 300,000 times, and over ten times lower in 2.", "DFT refines only the potential's lowest saddle for a stage, unless that fails. "], "molecules": {"Ni(tmeda)Cl2": {"spin": "triplet", "reacting_bonds": ["Ni–Cl 2.21 Å, order 0.83"], "charges_e": ["Ni +0.28"], "dipole_D": 8.09, "symmetry_number": 2}, "(CH3)3CNH2": {"spin": "singlet", "reacting_bonds": ["H–N 1.02 Å, order 0.99"], "dipole_D": 1.29, "symmetry_number": 1}, "Ni((CH3)3CNH)(tmeda)Cl": {"spin": "triplet", "reacting_bonds": ["Ni–N 1.84 Å, order 0.93"], "charges_e": ["Ni +0.24"], "dipole_D": 7.17, "symmetry_number": 1}, "HCl": {"spin": "singlet", "reacting_bonds": ["H–Cl 1.28 Å, order 0.99"], "dipole_D": 1.26, "symmetry_number": 1}}, "reaction_enthalpy_at_298_K_kJ_mol": {"ωB97M-V": 135.2, "PW6B95-D3(BJ)": 133.2, "PBE0-D3(BJ)": 136.4, "r²SCAN-D4": 128.6, "range": "7.8 kJ/mol, 6% of their mean size", "signs": "agree"}, "of_which_zero_point_kJ_mol": -15.8, "reaction_entropy_at_298_K_J_mol_K": -30.3, "ωB97M-V_reaction_free_energy_at_1_bar_kJ_mol": {"100 °C": 147.2, "200 °C": 151.1, "300 °C": 154.9, "400 °C": 158.7}, "paths": [{"whole_spin": "triplet", "tries": 88, "path": "The lowest found. A lower one may exist.", "stages": [{"no_barrier": "On the potential the free products can fall together into the reactants' complex with no barrier. ωB97X-D3(BJ) single points at 20 places on that approach, from +5 to -225 kJ/mol over those molecules in their lowest spins, show none over 4 kJ/mol, though one between two of them wouldn't show, and that functional and basis tend to bind more than ωB97M-V does."}]}], "rates": {"no_saddle": "The methods enter only by the reaction's free energy, so their agreement says nothing of the rate's error.", "°C": [100, 200, 300, 400], "log10_rate_constant_cm3_per_molecule_and_s": {"ωB97M-V": [-30.0, -26.0, -23.4, -21.6], "PW6B95-D3(BJ)": [-29.7, -25.8, -23.2, -21.4], "PBE0-D3(BJ)": [-30.2, -26.2, -23.5, -21.7], "r²SCAN-D4": [-29.1, -25.3, -22.8, -21.1], "range": [1.1, 0.9, 0.7, 0.6]}, "ωB97M-V_log10_chance_per_collision": [-20.5, -16.6, -14.0, -12.2], "ωB97M-V_limited_at_300_°C_by": "the products' parting, so this is only a ceiling, and the need to line up can make the real rate far lower"}, "run_times": ["search over shapes, conformers and spins, with the learned potential OrbMol-v2, 2 runs (27 to 41 atoms): 150 to 434 s each on 16 vCPUs (AMD EPYC).", "ωB97X-D3(BJ) relaxations and vibrations, and single points in four functionals, in PySCF (27 atoms): 5,583 s on 16 vCPUs (Intel Xeon).", "search over shapes, conformers and spins, with the learned potential OrbMol-v2, 2 runs (2 to 16 atoms): 10 to 31 s each on 4 vCPUs (AMD EPYC).", "ωB97X-D3(BJ) relaxations and vibrations, and single points in four functionals, in PySCF, 2 runs (2 to 16 atoms): 8 to 340 s each on 4 vCPUs (AMD EPYC).", "ωB97X-D3(BJ) relaxations and vibrations, and single points in four functionals, in PySCF (41 atoms): 18,964 s on 32 vCPUs (Intel Xeon).", "search for a reaction's path, with the learned potential OrbMol-v2 (43 atoms): 2,630 s on 16 vCPUs (AMD EPYC).", "ωB97X-D3(BJ) single points along a path, in PySCF (43 atoms): 7,968 s on 32 vCPUs (AMD EPYC).", "ωB97X-D3(BJ) relaxation of a complex, its vibrations, and single points in four functionals, in PySCF (43 atoms): 22,720 s on 32 vCPUs (AMD EPYC).", "ωB97X-V relaxation of a complex, its vibrations, and single points in four functionals, in PySCF (43 atoms): 41,696 s on 32 vCPUs (AMD EPYC)."]}